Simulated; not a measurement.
{"material": "Im-3m Ra(110) on Fm-3m LaP(100)", "family": "metals on semiconductors and insulators", "design": {"substrate": "LaP", "film": "Ra", "fit": 1}, "method": "One abrupt interface between two stoichiometric slabs in vacuum, at 0 K, with the film strained to the substrate. Indices are on the axes of each space group's standard setting. Each crystal was relaxed beforehand in r²SCAN+rVV10 in VASP. The learned potential PET-MAD ranked its faces and endings, and with D3 chose the arrangement, and but for magnetic metals and some other magnets set the film's thinning and inner displacements and each slab's far face, which DFT holds as they are. r²SCAN+rVV10 in our DFT code (PAW, 480 eV, dipole correction) relaxed up to 6 Å on each side of the interface, and the same atoms of each slab alone, for up to three pairs of endings. The values are those of the pair with the highest work of separation less the cost of its two cuts, which is the potential's less what the bare slabs gain in DFT. Band edges are those of the unstrained bulk crystals in HSE06, plus any spin–orbit shift from r²SCAN in VASP, lined up by the atoms' potentials in each slab's middle, and followed to the interface along any field there.", "check_against_measurements": {"summary": "The barriers were compared with published measurements on 249 pairs, whatever face was measured and with a pair's two barriers related by its measured gap, and were 0.45 eV off for electrons and 0.53 for holes (root mean square), with the largest misses on wide gaps. Their differences between two substrates under one metal beat predicting none, though for electrons only narrowly without the gaps of over 5 eV, but those between two metals on one substrate didn't: they were 0.44 eV off against 0.38, though 70% of those measured at 0.2 eV or more had the right sign. The works were compared with those of 62 pairs, mostly from liquid drops on ceramics or glass and then raised by 28% (the median by which the solid metals' calculated surface energies exceed their liquids' measured surface tensions), and were 0.76 J/m² too high on average, most of all on nitrides, SiC and diamond, and their differences were worse than predicting none (1.04 against 0.54 J/m²). The dipole is unchecked. Where two metals' barriers were calculated to differ by 0.65 eV or more, the measured difference was typically a third of that, so a ranking of metals is the calculation's, and may not hold in real contacts. The 25 electron barriers that were calculated at 0.6 eV or less, with 1.5 eV or more for holes, were 0.5 eV too low on average. About a fifth of the library was added after this comparison: most of its magnets, ordered alloys and semimetals, every crystal of over 24 atoms, and those with Pr, Nd or a noble gas. Eleven electron barriers with those metals, seven of them Cr's, were then 0.77 eV off, or 0.43 without Cr on BN, which was 2.2 eV too low. Three more were stopped unfinished.", "properties": {"electron barrier": {"bar": "missed, with an error in a change of substrate of 0.63 eV, against a bar of 0.40 and 1.31 for predicting no change", "least_change_taken_as_resolved": "0.65 eV"}, "hole barrier": {"bar": "missed, with an error in a change of substrate of 0.80 eV, against a bar of 0.40 and 1.71 for predicting no change", "least_change_taken_as_resolved": "0.8 eV"}}, "failed": {"a barrier's change between two metals on one substrate": "an error of 0.44 eV, against a bar of 0.40 and 0.38 for predicting no change", "work of separation": "an error in a change of 1.04 J/m², against a bar of 0.45 and 0.54 for predicting no change"}}, "known_limit": "Against measurements of liquid metals on crystals with a gap, this method's works of separation did worse than predicting no change. They are those of ideal, clean faces, and can be many times the measured ones, above all on diamond, SiC and nitrides. Our DFT code often warns that a k-mesh, which is shifted off Γ, lacks the crystal's symmetry. For 107 bulk crystals with that warning, the HSE06 gaps were within 0.1 eV of VASP's. Its effect on the slabs is untested.", "warnings": ["Nothing tests how far the two crystals would react in time, or whether this interface could be grown. Other faces, endings or oxygen contents can give very different values."], "caution": "Some of these results are doubtful; see the notes after them.", "substrate": {"formula": "LaP", "space_group": "Fm-3m", "lattice_lengths_A": [6.05, 6.05, 6.05], "face": "(100)", "cells_in_the_ending": 1, "outer_planes_before_relaxing": "LaP, LaP at 3.0 Å", "on_the_relaxed_bare_face": "each element's outermost atom lies at a depth of 0.0 Å for P and 0.0 Å for La", "hse06_gap_eV": 0.07, "r2scan_rvv10_gap_without_spin_orbit_coupling_eV": 0.05, "spin_orbit_coupling_included": true, "bare_ionisation_energy_eV": 3.97, "bare_electron_affinity_eV": 3.9}, "film": {"formula": "Ra", "space_group": "Im-3m", "lattice_lengths_A": [5.197, 5.197, 5.197], "face": "(110)", "cells_in_the_ending": 1, "outer_planes_before_relaxing": "Ra, Ra at 3.7 Å", "note": "The lattice lengths are the unstrained crystal's, and the bare levels the strained film's.", "bare_work_function_eV": 2.38}, "fit": "3 cells of Ra(110) on 3 of LaP(100), with [1-1-1] along [011], in 54.9 Å² and 60 atoms; the film is strained by +0.8% and −5.0% in the plane and +0.4% along its normal", "values": {"electron_barrier_eV": -0.5, "hole_barrier_eV": 0.58, "work_of_separation_J_per_m2": 0.96, "shortest_distance_across_A": 3.26, "interface_dipole_eV": -1.02}, "standard_errors": {"electron_barrier_eV": 0.5, "hole_barrier_eV": 0.5, "interface_dipole_eV": 0.5}, "definitions": {"electron_barrier_eV": "The substrate's conduction edge less the Fermi level.", "hole_barrier_eV": "The Fermi level less the substrate's valence edge.", "work_of_separation_J_per_m2": "The energy to part the interface into two relaxed slabs, with the film still strained.", "shortest_distance_across_A": "The shortest distance between an atom of the substrate and one of the film.", "interface_dipole_eV": "How far joining raises the film's levels against the substrate's, from where a common vacuum level puts them.", "standard_errors": "Rough allowances for tied endings, a field in a slab, charge in r²SCAN's bands or a semimetal's gap on the k-mesh. They aren't statistical, and leave out the method's own error."}, "search": ["the learned potential PET-MAD, with D3's dispersion, relaxed 32 placings, and has a work of separation of 1.02 J/m² for this one", "LaP ends, before relaxing and in one cell of its face, in LaP, LaP at 3.0 Å"], "other_endings": [], "bonding": "shortest distance across 3.26 Å (Ra–P, the film's atom first); contacts within 1.17 times their covalent radii and 0.7 Å of both atoms' shortest: Ra–P 7.3 per nm² at 3.26–3.60 Å, Ra–La 3.6 per nm² at 3.92–3.93 Å", "structure": {"cell_A": [[4.278, 0.0, 0.0], [0.0, 12.833, 0.0], [0.0, 0.0, 50.4]], "symbols": "La P La P La P La P La P La P La P La P La P La P La P La P La P La P La P La P La P La P La P La P La P La P La P La P Ra Ra Ra Ra Ra Ra Ra Ra Ra Ra Ra Ra", "substrate_atoms": 48, "positions_from_the_learned_potential_A": [[2.14, 2.15, 7.57], [4.28, 0.01, 7.52], [0.0, 0.01, 10.51], [2.13, 2.14, 10.48], [2.14, 2.14, 13.49], [0.0, 0.0, 13.49], [0.0, 0.0, 16.52], [2.14, 2.14, 16.52], [2.14, 2.14, 19.54], [0.0, 0.0, 19.54], [0.0, 0.0, 22.57], [2.14, 2.14, 22.57], [2.15, 2.13, 25.5], [4.28, 12.83, 25.57], [0.0, 12.82, 28.42], [2.14, 2.12, 28.6], [2.14, 6.43, 7.57], [4.28, 4.29, 7.52], [0.0, 4.29, 10.51], [2.13, 6.42, 10.48], [2.14, 6.42, 13.49], [0.0, 4.28, 13.49], [0.0, 4.28, 16.52], [2.14, 6.42, 16.52], [2.14, 6.42, 19.54], [0.0, 4.28, 19.54], [0.0, 4.28, 22.57], [2.14, 6.42, 22.57], [2.14, 6.41, 25.52], [4.28, 4.29, 25.57], [0.02, 4.24, 28.4], [2.13, 6.4, 28.89], [2.14, 10.71, 7.57], [4.28, 8.56, 7.52], [0.0, 8.56, 10.51], [2.13, 10.7, 10.48], [2.14, 10.69, 13.49], [4.28, 8.56, 13.49], [4.28, 8.56, 16.52], [2.14, 10.69, 16.52], [2.14, 10.69, 19.54], [4.28, 8.56, 19.54], [4.28, 8.56, 22.57], [2.14, 10.69, 22.57], [2.14, 10.69, 25.5], [4.27, 8.54, 25.58], [4.26, 8.56, 28.4], [2.14, 10.69, 28.61], [2.84, 8.54, 42.88], [1.41, 10.68, 39.09], [2.85, 8.53, 35.39], [1.62, 10.67, 31.74], [1.41, 4.26, 42.88], [4.27, 6.4, 39.09], [1.41, 4.27, 35.41], [4.25, 6.4, 31.69], [4.26, 12.82, 42.88], [2.84, 2.12, 39.09], [4.25, 12.81, 35.4], [2.55, 2.14, 31.75]], "relaxed_positions_A": [[2.14, 2.15, 7.57], [4.28, 0.01, 7.52], [0.0, 0.01, 10.51], [2.13, 2.14, 10.48], [2.14, 2.14, 13.49], [0.0, 0.0, 13.49], [0.0, 0.0, 16.52], [2.14, 2.14, 16.52], [2.14, 2.14, 19.54], [0.0, 0.0, 19.54], [0.0, 0.0, 22.57], [2.14, 2.14, 22.57], [2.14, 2.13, 25.54], [4.28, 12.83, 25.6], [-0.0, 12.83, 28.47], [2.12, 2.12, 28.63], [2.14, 6.43, 7.57], [4.28, 4.29, 7.52], [0.0, 4.29, 10.51], [2.13, 6.42, 10.48], [2.14, 6.42, 13.49], [0.0, 4.28, 13.49], [0.0, 4.28, 16.52], [2.14, 6.42, 16.52], [2.14, 6.42, 19.54], [0.0, 4.28, 19.54], [0.0, 4.28, 22.57], [2.14, 6.42, 22.57], [2.14, 6.41, 25.56], [4.28, 4.29, 25.62], [0.0, 4.25, 28.47], [2.14, 6.41, 28.87], [2.14, 10.71, 7.57], [4.28, 8.56, 7.52], [0.0, 8.56, 10.51], [2.13, 10.7, 10.48], [2.14, 10.69, 13.49], [4.28, 8.56, 13.49], [4.28, 8.56, 16.52], [2.14, 10.69, 16.52], [2.14, 10.69, 19.54], [4.28, 8.56, 19.54], [4.28, 8.56, 22.57], [2.14, 10.69, 22.57], [2.14, 10.7, 25.54], [4.27, 8.54, 25.62], [4.27, 8.58, 28.47], [2.15, 10.7, 28.64], [2.84, 8.55, 42.99], [1.41, 10.69, 39.2], [2.88, 8.53, 35.55], [1.63, 10.66, 31.86], [1.41, 4.27, 42.99], [4.26, 6.41, 39.2], [1.37, 4.29, 35.55], [4.25, 6.41, 31.74], [4.26, 12.83, 42.99], [2.84, 2.13, 39.2], [4.26, 12.83, 35.51], [2.58, 2.15, 31.86]], "largest_force_eV_per_A": 0.018}, "notes_on_the_results": {"warnings": ["r²SCAN all but closes LaP's gap, so its edges are less sure.", "The Fermi level has reached r²SCAN's own conduction band, whose carriers hold it back, so the barriers are less sure. The edges are read just behind the relaxed atoms.", "A negative barrier's size isn't reliable, since the edges were corrected after the charge had settled, and the k-mesh misses the band's extremum. It means that there is little or no barrier, and that the other is about the gap."]}, "run_times": ["structure search with the learned potential PET-MAD and D3 (60 atoms): 72 s on 16 vCPUs (AMD EPYC).", "r²SCAN+rVV10 potentials and edges of a bulk crystal in our DFT code (2 atoms): 5 s on 16 vCPUs (AMD EPYC).", "HSE06 band edges of a bulk crystal in our DFT code (2 atoms): 6 s on 16 vCPUs (AMD EPYC).", "r²SCAN+rVV10 relaxation of a slab in our DFT code, 2 runs (12 to 60 atoms): 214 to 1,680 s each on 16 vCPUs (Intel Xeon).", "r²SCAN+rVV10 single point of a slab in our DFT code, 2 runs (12 to 60 atoms): 93 to 2,492 s each on 16 vCPUs (Intel Xeon).", "r²SCAN+rVV10 relaxation of a slab in our DFT code (48 atoms): 30 s on 16 vCPUs (AMD EPYC).", "r²SCAN+rVV10 single point of a slab in our DFT code (48 atoms): 37 s on 16 vCPUs (AMD EPYC)."]}